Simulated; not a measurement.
{"film": "amorphous In–Ga–Zn oxide (In:Ga:Zn = 1:3:6)", "defect": "one added Cl", "series": "Added Cl atoms in amorphous In–Ga–Zn oxide (In:Ga:Zn = 1:3:6), from site to site", "method": "Plane-wave PAW DFT in our DFT code, at the one k-point (¼, ¼, ¼) and at the film's own fixed lattice. r²SCAN found the structures, with the middle of a smooth cutoff at 330 eV in the searches and then at 540 eV. HSE06, DD-PBE0 and HISS are single points at those structures, at 510 eV. DD-PBE0 has 1/ε∞ = 0.288 of exact exchange, by the film's calculated ε∞, and HISS is a double range-separated hybrid. An even number of electrons was relaxed without spin, and then tested for a lower magnetic state in r²SCAN, but not in the hybrids. \"HSE06, relaxed\" is no single point, but has each structure converged again in HSE06. At each charge DFT relaxed starting structures about the site. Where a first round of those gave a form of the wanted sort, with an even number of electrons, a learned potential proposed more. The lowest form of that sort was taken, which needn't be the lowest in the cell. Where hops were searched, it then settled, step by step, into any lower minimum that it reaches with its charge kept, either over less than 0.2 eV or, if that minimum is no hop away, by a way no higher than its lowest hop. The film wasn't annealed about it. Only the ion Cl⁻ was searched, between the film's atoms or in the place of an O that it pushes out. The first starts lay within about 3.5 Å of the chosen O, and were followed wherever they relaxed to. A hop moves the defect by over 1.5 Å, or changes which anions are bonded to each other. It keeps its charge all the way, and in r²SCAN has a barrier back of at least 0.15 eV. Ways on which the charge leaves for a band weren't aimed at, and don't count. A move of under 2.5 Å counts only if the ion both loses a metal and gains one. Changing places with an O was hardly searched. A hop may only cross the void that it's in, and leaving that can take several times as much, so the lowest doesn't show how mobile it is. A hop's barrier is r²SCAN's highest saddle over the start, with no zero-point energy or correction for images. Where it has several, those within 0.1 eV of that one were tested too, and some lower ones, as where its prefactor is large. Its rate adds the waiting time over any of them that lengthens the wait by a quarter or more in some method. An untested one may still be the slowest. A rate is along that one way, and counts no time in any minimum but the start. A hop's end may fall further. A single hop may be undone, so these aren't the activation energies of diffusion. Climbing-image nudged elastic bands (NEBs) ran towards the likeliest neighbouring minima. A saddle was sought at each hump, and any that converged was relaxed down both sides, until saddles, or NEBs with no hump, joined the two ends, or a few rounds had run. The lowest hops found are given, with each sort of end in turn. Rates are from harmonic transition-state theory with quantum modes and no thermal expansion, times Skodje and Truhlar's tunnelling factor for a parabolic barrier. A prefactor is one saddle's rate divided by exp(−barrier/kT), so it includes the zero-point energy, which the barrier leaves out. Every method's rate has r²SCAN's prefactor, in which any other mode within 15 cm⁻¹ of zero counts as 15. The modes are the whole cell's, at the lower cutoff. Structures and charges are r²SCAN's. A way that was still unjoined after a few rounds of NEBs was dropped, unless those put it under every joined hop, in which case more were run. In, Ga and Zn count as bonded to O, F or N within 2.65, 2.35 and 2.5 Å, and to Cl within 0.35 more. Two anions are bonded within 2.1 Å, or 2.3 with Cl. A metal's count of O leaves out an added O₂. Its bond to O is broken or made if it passes that length by 0.15 Å on both sides.", "film's_making": "The film is modelled by 8 cubic, periodic and stoichiometric cells of 154 atoms, with no surface and no hydrogen of their own. A learned potential cooled each from a melt, at 10 K/ps from 1,900 to 700 K, at no pressure. r²SCAN relaxed the cells to zero pressure, though a cube keeps a shear stress of about 1 GPa, and aged them: it put a vacancy (neutral, and +2) or a proton at each O, or a hydride beside each metal atom, relaxed, undid that and relaxed again, and kept any form that was over 0.04 eV lower with no O–O or metal–metal bond. A wider search can still find lower ones. A sputtered or ALD film isn't made so, and its structure may differ.", "known_errors": "At 14 sites of seven such defects in two compositions, r²SCAN's search was repeated with about twice the starts and paths. Two, of F and Cl in an O's place, found lower starts and hadn't ended. Of the others' 14 lowest barriers, eight stayed within 0.05 eV, and six fell, by 3 to 23%, so a lower hop is often missed. Converged again in cells four times as large, in r²SCAN at the lower cutoff, 13 barriers moved by 0.06 eV (root mean square; 4% of their mean), and one of them by about 20%. Another, which moves 26 atoms, didn't converge there. At the same structures, 94 r²SCAN barriers, none of them O₂'s, differed in VASP by 0.05 eV (root mean square; 4% of their mean), and the oxide ion's by 9%. Against the RPA at the same structures, 131 barriers of F, Cl, N₂ and the oxide ion differed by 8% in r²SCAN, 4% in HSE06, 5% in DD-PBE0 and 14% in HISS (root mean squares, over their mean of 1.3 eV). These defects' prefactors weren't tested, and nor was the harmonic approximation.", "lab_check": "We know of no measured barrier or rate that is surely this defect's, so these values are unchecked.", "cell": {"atoms": "In7 Ga21 Zn42 O84", "side_Å": 12.59, "film's_density_g/cm³": 5.44}, "site": "cell 7, site 91, an O that was chosen at random, apart from its cell's others", "charges": [{"charge": "−1", "start": {"it_is": "a chloride ion", "its_anions": [{"atom": "Cl", "its_metals_(and_how_many_O_each_has)": "Zn at 2.37 Å (4 O), Zn at 2.38 Å (3 O)", "Bader_charge_e": -0.66}]}, "search": "21 relaxations at neighbouring places, 31 NEBs and 31 saddles, some of which may be the same", "hops": [{"hop": "Cl moves to another place", "its_move_Å": 3.97, "its_metals": {"kept": "Zn", "lost": "Zn", "gained": "Zn2"}, "saddles_on_the_way": 1, "film's_change": {"furthest_move": "Cl by 3.97 Å", "move_over_0.5_Å": "1 Cl, 4 O, 1 Ga and 1 Zn", "bonds_broken": "1 Ga–O and 1 Zn–O", "bonds_made": "1 In–O, 1 Ga–O and 1 Zn–O"}, "saddle": {"its_unstable_mode_moves_most": "Cl", "its_anions": [{"atom": "Cl", "its_metals_(and_how_many_O_each_has)": "Zn at 2.25 Å (3 O), Zn at 2.48 Å (4 O), Zn at 2.53 Å (4 O), Zn at 2.66 Å (4 O)", "Bader_charge_e": -0.67}], "atoms_within_3.5_Å_of_the_moving_Cl_xyz": "Cl 0.00 0.00 0.00; Zn -0.60 -1.46 1.61; Zn 2.35 0.78 -0.21; Zn -0.33 1.73 -1.82; Zn -2.61 -0.29 -0.36; O -2.03 1.54 -0.95; O 2.38 -0.31 1.42; O 1.58 1.84 -1.62; O -1.99 -2.11 0.37; O 0.71 -1.26 -2.60; O -0.63 -0.47 3.15; O 0.60 -3.01 1.35; Ga 2.29 -2.20 1.13; Zn 1.80 0.30 -2.94", "imaginary_wavenumber_cm⁻¹": 59}, "end": {"it_is": "a chloride ion", "its_anions": [{"atom": "Cl", "its_metals_(and_how_many_O_each_has)": "Zn at 2.29 Å (3 O), Zn at 2.57 Å (4 O), Zn at 2.69 Å (4 O)", "Bader_charge_e": -0.67}]}, "end_over_the_start_eV": {"r²SCAN": 1.23, "HSE06": 1.3, "DD-PBE0": 1.3, "HISS": 1.34, "HSE06, relaxed": 1.29}, "barrier_eV": {"r²SCAN": 1.43, "HSE06": 1.49, "DD-PBE0": 1.48, "HISS": 1.48, "HSE06, relaxed": 1.49}, "barrier's_range_across_methods": {"eV": 0.06, "percent_of_their_mean": 4}, "zero-point_change_eV": 0.02, "rates": {"100 °C": {"prefactor_THz": 0.97, "log10_of_the_rate_per_second": {"r²SCAN": -7.3, "HSE06": -8.2, "DD-PBE0": -8.0, "HISS": -8.0, "HSE06, relaxed": -8.2}, "range_in_decades": 0.8}, "250 °C": {"prefactor_THz": 1.1, "log10_of_the_rate_per_second": {"r²SCAN": -1.7, "HSE06": -2.3, "DD-PBE0": -2.2, "HISS": -2.2, "HSE06, relaxed": -2.3}, "range_in_decades": 0.6}, "400 °C": {"prefactor_THz": 1.2, "log10_of_the_rate_per_second": {"r²SCAN": 1.4, "HSE06": 0.9, "DD-PBE0": 1.0, "HISS": 1.0, "HSE06, relaxed": 0.9}, "range_in_decades": 0.5}}}, {"hop": "Cl moves to another place", "its_move_Å": 4.35, "its_metals": {"kept": "Zn", "lost": "Zn", "gained": "Zn2"}, "saddles_on_the_way": 2, "film's_change": {"furthest_move": "Cl by 4.35 Å", "move_over_0.5_Å": "1 Cl, 4 O, 2 Zn and 1 Ga", "bonds_broken": "1 Ga–O and 4 Zn–O", "bonds_made": "1 Ga–O and 2 Zn–O"}, "saddle": {"its_unstable_mode_moves_most": "Cl", "its_anions": [{"atom": "Cl", "its_metals_(and_how_many_O_each_has)": "Zn at 2.31 Å (3 O), Zn at 2.39 Å (3 O), Zn at 2.44 Å (4 O), Zn at 2.82 Å (4 O)", "Bader_charge_e": -0.67}], "atoms_within_3.5_Å_of_the_moving_Cl_xyz": "Cl 0.00 0.00 0.00; Zn 0.37 -1.92 -1.24; Zn -0.49 2.30 0.40; Zn -2.03 -1.35 0.14; O -1.86 1.79 -0.76; O 1.85 -2.02 0.12; Zn 0.59 -2.21 1.66; Ga 2.85 -0.47 0.31; O 2.28 0.12 1.94; O -1.29 -2.16 1.64; O 1.40 2.68 0.32; Zn -1.80 0.72 -2.37; O 2.88 0.49 -1.27; O -2.43 -1.09 -1.84; Ga 2.13 2.21 -1.30; O -1.09 -3.12 -0.91", "imaginary_wavenumber_cm⁻¹": 55}, "end": {"it_is": "a chloride ion", "its_anions": [{"atom": "Cl", "its_metals_(and_how_many_O_each_has)": "Zn at 2.24 Å (3 O), Zn at 2.49 Å (4 O), Zn at 2.80 Å (4 O)", "Bader_charge_e": -0.69}]}, "end_over_the_start_eV": {"r²SCAN": 1.75, "HSE06": 1.8, "DD-PBE0": 1.8, "HISS": 1.79, "HSE06, relaxed": 1.8}, "barrier_eV": {"r²SCAN": 2.32, "HSE06": 2.4, "DD-PBE0": 2.39, "HISS": 2.41, "HSE06, relaxed": 2.4}, "barrier's_range_across_methods": {"eV": 0.09, "percent_of_their_mean": 4}, "zero-point_change_eV": 0.01, "rates": {"100 °C": {"prefactor_THz": 21.0, "log10_of_the_rate_per_second": {"r²SCAN": -18.1, "HSE06": -19.1, "DD-PBE0": -19.0, "HISS": -19.2, "HSE06, relaxed": -19.1}, "range_in_decades": 1.2}, "250 °C": {"prefactor_THz": 25.0, "log10_of_the_rate_per_second": {"r²SCAN": -9.0, "HSE06": -9.7, "DD-PBE0": -9.7, "HISS": -9.8, "HSE06, relaxed": -9.7}, "range_in_decades": 0.8}, "400 °C": {"prefactor_THz": 27.0, "log10_of_the_rate_per_second": {"r²SCAN": -4.0, "HSE06": -4.6, "DD-PBE0": -4.5, "HISS": -4.6, "HSE06, relaxed": -4.5}, "range_in_decades": 0.6}}}], "barriers_of_the_other_hops_that_were_found,_in_r²SCAN_at_the_lower_cutoff_eV": [2.5, 2.58, 3.03]}], "note_on_the_runs": "A run of rough relaxations has up to four, with the time of all and the steps of the longest.", "run_times": ["rough r²SCAN relaxations of a search, in our DFT code, 6 runs (155 atoms): 82 to 1,176 s each on 4 vCPUs (AMD EPYC, Intel Xeon).", "rough r²SCAN bands, with their saddles and descents, in our DFT code, 31 runs (155 atoms): 199 to 8,031 s each on 4 vCPUs (AMD EPYC, Intel Xeon).", "r²SCAN saddle search and single point, in our DFT code, 2 runs (155 atoms): 568 to 588 s each on 8 vCPUs (Intel Xeon).", "single points in HSE06, DD-PBE0, HISS, with the search for lower states, in our DFT code, 4 runs (155 atoms): 38 to 57 s each on one H100.", "HSE06 saddle search and single point, in our DFT code, 2 runs (155 atoms): 27 to 28 s each on one H100.", "r²SCAN relaxation and single point, in our DFT code, 2 runs (155 atoms): 485 s each on 8 vCPUs (Intel Xeon).", "HSE06 relaxation and single point, in our DFT code, 2 runs (155 atoms): 21 to 27 s each on one H100.", "the whole cell's rough r²SCAN force constants, by finite differences, in our DFT code, 3 runs (155 atoms): 162 to 224 s each on one H100."]}